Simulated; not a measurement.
{"formula": "Ta7Mn6", "space_group": "R-3m", "property": "Bader charges", "method": {"name": "r²SCAN, with Bader's analysis of the density", "program": "our DFT code", "known_error": "In our tests on over 100 crystals, our DFT code's and VASP's mean charges of an element differed by 0.01 e in the median, and by about 0.3 e at most, in perchlorates, where our DFT code's match a calculation with all the electrons."}, "notes": ["Sites are numbered by element in the order of the structure's list, and are given only where an element's atoms differ by 0.05 e or more.", "A Bader charge is not an oxidation state: in a salt it's usually smaller, and in an alloy it also counts how the atoms share the space.", "Our own script averages the atoms' charges, and gives any maximum of the density on a bond between two like atoms of a non-metal or metalloid to those atoms.", "Electrons between the atoms, as in an electride, count as an atom's unless the density has a maximum there.", "The values leave out spin–orbit coupling.", "The remaining notes are on the crystal's structure and ground state.", "r²SCAN can give a metal moments that are too large, or that the real one lacks, and can choose the wrong order."], "caution": "The crystal's structure or ground state is in some doubt; see the notes after the results.", "values": {"mean_charges_e": {"Ta": 0.34, "Mn": -0.39}, "charges_of_unlike_sites_e": {"Ta1": -0.14, "Ta2": 0.39, "Ta3": 0.56, "Ta4": 0.3}, "mean_basin_volumes_Å3": {"Ta": 16.9, "Mn": 13.5}}, "structure": {"cell": {"a": 4.998, "c": 27.702}, "sites": [["Ta", "3a", 0, 0, 0], ["Ta", "6c", 0, 0, 0.1632], ["Ta", "6c", 0, 0, 0.3522], ["Ta", "6c", 0, 0, 0.4535], ["Mn", "18h", 0.1626, 0.8374, 0.7438]], "relaxed_in": "r²SCAN", "starting_structure": "a guess, made by putting other elements into another crystal's structure, and relaxing or resizing it with learned potentials"}, "ground_state": {"method": "r²SCAN", "program": "our DFT code", "energy_above_hull_meV_per_atom": 47, "magnetic_order": "antiferromagnetic"}, "notes_on_the_results": {"notes": ["The remaining notes are on the crystal's structure and ground state.", "In its magnetic order, a distortion strains the crystal by up to 0.8% and shifts atoms by up to 0.04 Å, which is averaged out in the structure that is given."]}, "run_times": {"this_property": ["Our DFT code, r²SCAN single point with Bader charges (26 atoms, 256 k-points, spin-polarised): 4.6 min on 16 vCPUs (Intel Xeon)."]}}